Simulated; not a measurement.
{"series": "Ideal strengths of zinc-blende GaP", "what_changes": "the load", "about": "These values are gathered from the members' own records, and the series may have further members that aren't given here. A pair of members is compared in the methods that have both. The methods disagree on it if two put it in opposite orders, each by more than any stated margin, and it's otherwise too close to tell if one is within that margin. Signs are counted likewise. A percentage is null where the mean size is within the margin. Agreement between methods doesn't show that they're right.", "quantities": [{"quantity": "the peak stress, in GPa", "methods_and_checks": [{"for": ["tension along [1 0 0]", "tension along [1 1 0]", "tension along [1 1 1]"], "about": "The ideal strength is the first peak of the true stress against the engineering strain, along a path that keeps the cell's periodicity and the symmetry that the load leaves. It is an upper bound for a crystal with no defects, and real ones usually fail far below it. Each functional followed its own path in VASP 6.6.1 (a patched build), but any value of HSE06's is an estimate from a single point. On the cases calculated so far, the main method missed its check against published measurements, most of them taken from abstracts or at second hand: the limit in tension should be at least the strength of the best whiskers, nanowires and sheets, and was 2.4 times that at the median of 31 axes. But it was over 10% below in 5, mostly fcc metals along [1 1 0], whose measurements are themselves doubtful. Over all, the order was right in 84% of the pairs whose measurements differ by over 30%."}, {"for": ["shear on (1 1 1) along [-1 -1 2]", "shear on (1 1 1) along [1 -1 0]", "shear on (1 1 1) along [1 1 -2]"], "about": "The ideal strength is the first peak of the true stress against the engineering strain, along a path that keeps the cell's periodicity and the symmetry that the load leaves. It is an upper bound for a crystal with no defects, and real ones usually fail far below it. Each functional followed its own path in VASP 6.6.1 (a patched build), but any value of HSE06's is an estimate from a single point. On the cases calculated so far, the main method missed its check against published measurements, most of them taken from abstracts or at second hand: a crystal's lowest limit in shear differed from the stress at an indenter's first pop-in by 38% (1.9 GPa) at the median of 22 crystals, and was the higher in 12, and the order was right in 83% of the pairs whose measurements differ by over 30%."}], "members": [{"member": "tension along [1 0 0]", "note": "HSE06's estimate is rough, since on its coarser k-mesh the same estimate of r²SCAN's own stress is 6% off.", "r2SCAN": 28.3, "PBEsol": 25.1, "RPBE": 22.3, "HSE06": 28.5}, {"member": "tension along [1 1 0]", "r2SCAN": 17.5, "PBEsol": 15.5, "RPBE": 14.4, "HSE06": 19.3}, {"member": "tension along [1 1 1]", "r2SCAN": 16.3, "PBEsol": 16.1, "RPBE": 12.5, "HSE06": 16.4}, {"member": "shear on (1 1 1) along [-1 -1 2]", "r2SCAN": 14.1, "PBEsol": 12.0, "RPBE": 11.5, "HSE06": 14.2}, {"member": "shear on (1 1 1) along [1 -1 0]", "note": "HSE06's estimate is rough, since on its coarser k-mesh the same estimate of r²SCAN's own stress is 7% off.", "r2SCAN": 9.54, "PBEsol": 7.76, "RPBE": 8.13, "HSE06": 10.3}, {"member": "shear on (1 1 1) along [1 1 -2]", "note": "The peak is far out, so a distortion that the path forbids may well set in much earlier.", "r2SCAN": 8.34, "PBEsol": 6.62, "RPBE": 7.1, "HSE06": 9.18}], "agreement": {"margin": 0.2, "all methods": {"on_each_member's_sign": {"agree": 6, "disagree": 0}, "on_each_pair's_order": {"agree": 14, "disagree": 1}}, "PBEsol against r2SCAN": {"on_each_member's_sign": {"agree": 6, "disagree": 0}, "on_each_pair's_order": {"agree": 14, "disagree": 1}, "mean_difference": -1.83, "mean_absolute_difference_as_percent_of_the_mean_size": 11.7, "mean_absolute_difference_in_changes_between_members_as_percent_of_their_mean_size": 13.0}, "RPBE against r2SCAN": {"on_each_member's_sign": {"agree": 6, "disagree": 0}, "on_each_pair's_order": {"agree": 15, "disagree": 0}, "mean_difference": -3.02, "mean_absolute_difference_as_percent_of_the_mean_size": 19.3, "mean_absolute_difference_in_changes_between_members_as_percent_of_their_mean_size": 25.0}, "HSE06 against r2SCAN": {"on_each_member's_sign": {"agree": 6, "disagree": 0}, "on_each_pair's_order": {"agree": 15, "disagree": 0}, "mean_difference": 0.633, "mean_absolute_difference_as_percent_of_the_mean_size": 4.0, "mean_absolute_difference_in_changes_between_members_as_percent_of_their_mean_size": 9.0}}}, {"quantity": "the strain at the peak, in per cent", "methods_and_checks": [{"for": ["tension along [1 0 0]", "tension along [1 1 0]", "tension along [1 1 1]"], "about": "The ideal strength is the first peak of the true stress against the engineering strain, along a path that keeps the cell's periodicity and the symmetry that the load leaves. It is an upper bound for a crystal with no defects, and real ones usually fail far below it. Each functional followed its own path in VASP 6.6.1 (a patched build), but any value of HSE06's is an estimate from a single point. On the cases calculated so far, the main method missed its check against published measurements, most of them taken from abstracts or at second hand: the limit in tension should be at least the strength of the best whiskers, nanowires and sheets, and was 2.4 times that at the median of 31 axes. But it was over 10% below in 5, mostly fcc metals along [1 1 0], whose measurements are themselves doubtful. Over all, the order was right in 84% of the pairs whose measurements differ by over 30%."}, {"for": ["shear on (1 1 1) along [-1 -1 2]", "shear on (1 1 1) along [1 -1 0]", "shear on (1 1 1) along [1 1 -2]"], "about": "The ideal strength is the first peak of the true stress against the engineering strain, along a path that keeps the cell's periodicity and the symmetry that the load leaves. It is an upper bound for a crystal with no defects, and real ones usually fail far below it. Each functional followed its own path in VASP 6.6.1 (a patched build), but any value of HSE06's is an estimate from a single point. On the cases calculated so far, the main method missed its check against published measurements, most of them taken from abstracts or at second hand: a crystal's lowest limit in shear differed from the stress at an indenter's first pop-in by 38% (1.9 GPa) at the median of 22 crystals, and was the higher in 12, and the order was right in 83% of the pairs whose measurements differ by over 30%."}], "members": [{"member": "tension along [1 0 0]", "note": "HSE06's estimate is rough, since on its coarser k-mesh the same estimate of r²SCAN's own stress is 6% off.", "r2SCAN": 32.5, "PBEsol": 30.0, "RPBE": 32.5}, {"member": "tension along [1 1 0]", "r2SCAN": 25.0, "PBEsol": 21.2, "RPBE": 25.0}, {"member": "tension along [1 1 1]", "r2SCAN": 15.0, "PBEsol": 16.0, "RPBE": 14.2}, {"member": "shear on (1 1 1) along [-1 -1 2]", "r2SCAN": 30.2, "PBEsol": 28.0, "RPBE": 29.4}, {"member": "shear on (1 1 1) along [1 -1 0]", "note": "HSE06's estimate is rough, since on its coarser k-mesh the same estimate of r²SCAN's own stress is 7% off.", "r2SCAN": 31.5, "PBEsol": 28.0, "RPBE": 31.5}, {"member": "shear on (1 1 1) along [1 1 -2]", "note": "The peak is far out, so a distortion that the path forbids may well set in much earlier.", "r2SCAN": 42.0, "PBEsol": 31.5, "RPBE": 35.0}], "agreement": {"margin": 2.0, "all methods": {"on_each_member's_sign": {"agree": 6, "disagree": 0}, "on_each_pair's_order": {"agree": 11, "disagree": 0, "too_close_to_tell": 4}}, "PBEsol against r2SCAN": {"on_each_member's_sign": {"agree": 6, "disagree": 0}, "on_each_pair's_order": {"agree": 11, "disagree": 0, "too_close_to_tell": 4}, "mean_difference": -3.58, "mean_absolute_difference_as_percent_of_the_mean_size": 13.3, "mean_absolute_difference_in_changes_between_members_as_percent_of_their_mean_size": 39.9}, "RPBE against r2SCAN": {"on_each_member's_sign": {"agree": 6, "disagree": 0}, "on_each_pair's_order": {"agree": 13, "disagree": 0, "too_close_to_tell": 2}, "mean_difference": -1.43, "mean_absolute_difference_as_percent_of_the_mean_size": 4.9, "mean_absolute_difference_in_changes_between_members_as_percent_of_their_mean_size": 24.1}}}]}